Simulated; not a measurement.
{"series": "In clusters on α-cristobalite SiO₂(101) with 2.4 OSiMe₃ and 2.4 OH per nm²", "what_changes": "the number of atoms", "about": "These values are gathered from the members' own records, and the series may have further members that aren't given here. A pair of members is compared in the methods that have both. The methods disagree on it if two put it in opposite orders, each by more than any stated margin, and it's otherwise too close to tell if one is within that margin. Signs are counted likewise. A percentage is null where the mean size is within the margin. Agreement between methods doesn't show that they're right.", "quantities": [{"quantity": "heaped less flat, for the whole cluster (positive if flat is lower), in eV", "methods_and_checks": ["Slab DFT in our DFT code, on the lowest flat and heaped clusters that a search with learned potentials and DFT found. Each semilocal method relaxed those, and any hybrid's or VASP's values are single points. A positive binding is a gain. One that breaks or much stretches a bond of the slab counts as reacted, and is used only where no other was found, or where most clusters react. A cluster is heaped if an atom sits on top of others, or stands over 1.2 Å above one and clearly further from the slab, so an upright one counts. Any other is called flat, and can be tilted, puckered or even three-dimensional. Either may be a saddle. This method missed our own marks against measurements. In r²SCAN+rVV10, dimers' binding on metals had a median error of 47% (0.09 eV; always guessing the measured median gives 34%), too strong in 6 of 14, with the right sign in 10 of 11 changes over 0.1 eV. Lone atoms' binding, nearly all on metals, had a median error of 26% (0.53 eV; always guessing the measured median gives 15%), too strong in 21 of 26, with the right sign in 48 of 62 changes over 0.1 eV. Whether the flat cluster of six is the lower gave the observed wetting in 50 of 59 pairs, and wrongly said 'wets' in 9 and 'does not wet' in 0, while guessing that metals alone are wetted gets 50. No nitride, silica or passivated face was among these. The search can miss a form's lowest cluster, and the slab, its mesh or a sheet's cell can be too small. A search of twice the effort from another seed, on 25 random pairs whose surface mostly stays intact, ended over 0.1 eV lower for 8 of 129 structures and as much higher for 1 (by at most 1.2 eV, or 11% of that one's binding against free atoms). It found 6 forms that the first hadn't, and missed 3. With a denser mesh (and a metal one layer thicker) or a wider sheet, the binding per atom of 12 clusters of four against free atoms moved by at most 0.09 eV (2%). Heaped less flat moved by at most 0.11 eV (10% of its mean size), but for one case whose new search missed the lowest heap, by 2.0 eV."], "members": [{"member": "2 atoms", "note": "Its flat form's atoms differ in height by 1.5 Å, so that form isn't a level layer. Its own record lists doubts.", "r²SCAN+rVV10": 0.03, "PBEsol": -0.01, "rev-vdW-DF2": 0.02, "HSE06+D3(BJ)": 0.08}, {"member": "3 atoms", "note": "Its flat form's atoms differ in height by 2.1 Å, so that form isn't a level layer. Its heaped form reaches 1.6 Å deeper than the flat one, into the surface or a hollow of it, and so isn't a mound on top. Its own record lists doubts.", "r²SCAN+rVV10": -0.33, "PBEsol": -0.07, "rev-vdW-DF2": -0.26}, {"member": "4 atoms", "note": "Its flat form's atoms differ in height by 1.1 Å, so that form isn't a level layer. Its heaped form reaches 3.4 Å deeper than the flat one, into the surface or a hollow of it, and so isn't a mound on top. Its own record lists doubts.", "r²SCAN+rVV10": -0.21, "PBEsol": 0.0, "rev-vdW-DF2": -0.12, "HSE06+D3(BJ)": -0.31}, {"member": "5 atoms", "note": "Its heaped form reaches 4.1 Å deeper than the flat one, into the surface or a hollow of it, and so isn't a mound on top. Its own record lists doubts.", "r²SCAN+rVV10": -0.41, "PBEsol": -0.06}, {"member": "6 atoms", "note": "Its heaped form reaches 3.1 Å deeper than the flat one, into the surface or a hollow of it, and so isn't a mound on top. Its own record lists doubts.", "r²SCAN+rVV10": -0.61, "PBEsol": -0.43, "rev-vdW-DF2": -0.45, "HSE06+D3(BJ)": -0.65}], "agreement": {"margin": 0.05, "all methods": {"on_each_member's_sign": {"agree": 3, "disagree": 0, "too_close_to_tell": 2}, "on_each_pair's_order": {"agree": 7, "disagree": 0, "too_close_to_tell": 3}}, "PBEsol against r²SCAN+rVV10": {"on_each_member's_sign": {"agree": 3, "disagree": 0, "too_close_to_tell": 2}, "on_each_pair's_order": {"agree": 7, "disagree": 0, "too_close_to_tell": 3}, "mean_difference": 0.192, "mean_absolute_difference_as_percent_of_the_mean_size": 65.4, "mean_absolute_difference_in_changes_between_members_as_percent_of_their_mean_size": 58.1}, "rev-vdW-DF2 against r²SCAN+rVV10": {"on_each_member's_sign": {"agree": 3, "disagree": 0, "too_close_to_tell": 1}, "on_each_pair's_order": {"agree": 6, "disagree": 0}, "mean_difference": 0.0775, "mean_absolute_difference_as_percent_of_the_mean_size": 28.0, "mean_absolute_difference_in_changes_between_members_as_percent_of_their_mean_size": 26.0}, "HSE06+D3(BJ) against r²SCAN+rVV10": {"on_each_member's_sign": {"agree": 2, "disagree": 0, "too_close_to_tell": 1}, "on_each_pair's_order": {"agree": 3, "disagree": 0}, "mean_difference": -0.03, "mean_absolute_difference_as_percent_of_the_mean_size": 22.4, "mean_absolute_difference_in_changes_between_members_as_percent_of_their_mean_size": 23.4}}}, {"quantity": "binding of the last atom, against a lone adatom, in eV", "methods_and_checks": ["Slab DFT in our DFT code, on the lowest flat and heaped clusters that a search with learned potentials and DFT found. Each semilocal method relaxed those, and any hybrid's or VASP's values are single points. A positive binding is a gain. One that breaks or much stretches a bond of the slab counts as reacted, and is used only where no other was found, or where most clusters react. A cluster is heaped if an atom sits on top of others, or stands over 1.2 Å above one and clearly further from the slab, so an upright one counts. Any other is called flat, and can be tilted, puckered or even three-dimensional. Either may be a saddle. This method missed our own marks against measurements. In r²SCAN+rVV10, dimers' binding on metals had a median error of 47% (0.09 eV; always guessing the measured median gives 34%), too strong in 6 of 14, with the right sign in 10 of 11 changes over 0.1 eV. Lone atoms' binding, nearly all on metals, had a median error of 26% (0.53 eV; always guessing the measured median gives 15%), too strong in 21 of 26, with the right sign in 48 of 62 changes over 0.1 eV. Whether the flat cluster of six is the lower gave the observed wetting in 50 of 59 pairs, and wrongly said 'wets' in 9 and 'does not wet' in 0, while guessing that metals alone are wetted gets 50. No nitride, silica or passivated face was among these. The search can miss a form's lowest cluster, and the slab, its mesh or a sheet's cell can be too small. A search of twice the effort from another seed, on 25 random pairs whose surface mostly stays intact, ended over 0.1 eV lower for 8 of 129 structures and as much higher for 1 (by at most 1.2 eV, or 11% of that one's binding against free atoms). It found 6 forms that the first hadn't, and missed 3. With a denser mesh (and a metal one layer thicker) or a wider sheet, the binding per atom of 12 clusters of four against free atoms moved by at most 0.09 eV (2%). Heaped less flat moved by at most 0.11 eV (10% of its mean size), but for one case whose new search missed the lowest heap, by 2.0 eV."], "members": [{"member": "2 atoms", "note": "In r²SCAN+rVV10 the lone adatom has sunk into the surface, while 1 of the 2 atoms of the cluster that the energies use lies over 1.5 Å higher. So its bindings against lone adatoms include the cost of bringing those up, and don't say how atoms bind when they meet on top of the surface. Its flat form's atoms differ in height by 1.5 Å, so that form isn't a level layer. Its own record lists doubts.", "r²SCAN+rVV10": 0.63, "PBEsol": 0.72, "rev-vdW-DF2": 0.67, "HSE06+D3(BJ)": 0.59}, {"member": "3 atoms", "note": "Its flat form's atoms differ in height by 2.1 Å, so that form isn't a level layer. Its heaped form reaches 1.6 Å deeper than the flat one, into the surface or a hollow of it, and so isn't a mound on top. Its own record lists doubts.", "r²SCAN+rVV10": 1.17, "PBEsol": 1.28, "rev-vdW-DF2": 1.12}, {"member": "4 atoms", "note": "In r²SCAN+rVV10 the lone adatom has sunk into the surface, while 3 of the 4 atoms of the cluster that the energies use lie over 1.5 Å higher. So its bindings against lone adatoms include the cost of bringing those up, and don't say how atoms bind when they meet on top of the surface. Its flat form's atoms differ in height by 1.1 Å, so that form isn't a level layer. Its heaped form reaches 3.4 Å deeper than the flat one, into the surface or a hollow of it, and so isn't a mound on top. Its own record lists doubts.", "r²SCAN+rVV10": 1.31, "PBEsol": 1.71, "rev-vdW-DF2": 1.39}, {"member": "5 atoms", "note": "In r²SCAN+rVV10 the lone adatom has sunk into the surface, while 3 of the 5 atoms of the cluster that the energies use lie over 1.5 Å higher. So its bindings against lone adatoms include the cost of bringing those up, and don't say how atoms bind when they meet on top of the surface. Its heaped form reaches 4.1 Å deeper than the flat one, into the surface or a hollow of it, and so isn't a mound on top. Its own record lists doubts.", "r²SCAN+rVV10": 1.43, "PBEsol": 1.54, "rev-vdW-DF2": 1.34}, {"member": "6 atoms", "note": "In r²SCAN+rVV10 the lone adatom has sunk into the surface, while 5 of the 6 atoms of the cluster that the energies use lie over 1.5 Å higher. So its bindings against lone adatoms include the cost of bringing those up, and don't say how atoms bind when they meet on top of the surface. Its heaped form reaches 3.1 Å deeper than the flat one, into the surface or a hollow of it, and so isn't a mound on top. Its own record lists doubts.", "r²SCAN+rVV10": 1.67, "PBEsol": 2.17, "rev-vdW-DF2": 1.74}], "agreement": {"margin": 0.05, "all methods": {"on_each_member's_sign": {"agree": 5, "disagree": 0}, "on_each_pair's_order": {"agree": 9, "disagree": 1}}, "PBEsol against r²SCAN+rVV10": {"on_each_member's_sign": {"agree": 5, "disagree": 0}, "on_each_pair's_order": {"agree": 9, "disagree": 1}, "mean_difference": 0.242, "mean_absolute_difference_as_percent_of_the_mean_size": 19.5, "mean_absolute_difference_in_changes_between_members_as_percent_of_their_mean_size": 47.4}, "rev-vdW-DF2 against r²SCAN+rVV10": {"on_each_member's_sign": {"agree": 5, "disagree": 0}, "on_each_pair's_order": {"agree": 9, "disagree": 0, "too_close_to_tell": 1}, "mean_difference": 0.01, "mean_absolute_difference_as_percent_of_the_mean_size": 5.3, "mean_absolute_difference_in_changes_between_members_as_percent_of_their_mean_size": 19.7}}}]}